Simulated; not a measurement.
{"material": "P-62m Pt₂Ge(10-10) on P4₁2₁2 TeO₂(101)", "family": "metals on semiconductors and insulators", "design": {"substrate": "TeO2", "film": "Pt2Ge", "fit": 1}, "method": "One abrupt interface between two stoichiometric slabs in vacuum, at 0 K, with the film strained to the substrate. Each crystal was relaxed beforehand in r²SCAN+rVV10 in VASP. The learned potential PET-MAD ranked its faces and endings, and with D3 chose the arrangement, and but for a ferromagnet set the film's thinning and inner displacements and each slab's far face, which DFT holds as they are. r²SCAN+rVV10 in our DFT code (PAW, 480 eV, dipole correction) relaxed up to 6 Å on each side of the interface, and the same atoms of each slab alone, for up to three pairs of endings. The values are those of the pair with the highest work of separation less what its two cuts cost in the potential. Band edges are those of the unstrained bulk crystals in HSE06, plus any spin–orbit shift from r²SCAN in VASP, lined up by the atoms' potentials in each slab's middle, and followed to the interface along any field there.", "check_against_measurements": {"summary": "The barriers were compared with published measurements on 249 pairs, whatever face was measured and with a pair's two barriers related by its measured gap, and were 0.45 eV off for electrons and 0.53 for holes (root mean square), with the largest misses on wide gaps. Their differences between two substrates under one metal beat predicting none, though for electrons only narrowly without the gaps of over 5 eV, but those between two metals on one substrate didn't: they were 0.44 eV off against 0.38, though 70% of those measured at 0.2 eV or more had the right sign. The works were compared with those of 62 pairs, mostly from liquid drops on ceramics or glass and then raised by 28% (the median by which the solid metals' calculated surface energies exceed their liquids' measured surface tensions), and were 0.76 J/m² too high on average, most of all on nitrides, SiC and diamond, and their differences were worse than predicting none (1.04 against 0.54 J/m²). The dipole is unchecked. Where two metals' barriers were calculated to differ by 0.65 eV or more, the measured difference was typically a third of that, so a ranking of metals is the calculation's, and may not hold in real contacts. The 25 electron barriers that were calculated at 0.6 eV or less, with 1.5 eV or more for holes, were 0.5 eV too low on average. About a fifth of the library was added after this comparison: most of its magnets, ordered alloys and semimetals, every crystal of over 24 atoms, and those with Pr, Nd or a noble gas. Eleven electron barriers with those metals, seven of them Cr's, were then 0.77 eV off, or 0.43 without Cr on BN, which was 2.2 eV too low. Three more were stopped unfinished.", "properties": {"electron barrier": {"bar": "missed, with an error in a change of substrate of 0.63 eV, against a bar of 0.40 and 1.31 for predicting no change", "least_change_taken_as_resolved": "0.65 eV"}, "hole barrier": {"bar": "missed, with an error in a change of substrate of 0.80 eV, against a bar of 0.40 and 1.71 for predicting no change", "least_change_taken_as_resolved": "0.8 eV"}}, "failed": {"a barrier's change between two metals on one substrate": "an error of 0.44 eV, against a bar of 0.40 and 0.38 for predicting no change", "work of separation": "an error in a change of 1.04 J/m², against a bar of 0.45 and 0.54 for predicting no change"}}, "warnings": ["Nothing tests whether the two crystals would react, or whether this interface could be grown. Other faces, endings or oxygen contents can give very different values."], "caution": "Some of these results are doubtful; see the notes after them.", "substrate": {"formula": "TeO2", "space_group": "P4_12_12", "lattice_lengths_A": [4.776, 4.776, 7.6], "face": "(101)", "cells_in_the_ending": 1, "outer_planes_before_relaxing": "TeO₂, TeO at 0.9 Å, O at 1.2 Å, TeO at 1.7 Å", "hse06_gap_eV": 4.13, "spin_orbit_coupling_included": true, "bare_ionisation_energy_eV": 7.07, "bare_electron_affinity_eV": 2.94}, "film": {"formula": "Pt2Ge", "space_group": "P-62m", "lattice_lengths_A": [6.712, 6.712, 3.548], "face": "(10-10)", "cells_in_the_ending": 1, "outer_planes_before_relaxing": "PtGe, Pt at 0.6 Å, Pt₂Ge at 2.2 Å", "bare_work_function_eV": 5.03}, "fit": "5 cells of Pt₂Ge(10-10) on 3 of TeO₂(101), with [1-216] along [1-1-1], in 128.6 Å² and 270 atoms; the film is strained by +4.7% and +3.1% in the plane and −6.3% along its normal", "values": {"electron_barrier_eV": 1.94, "hole_barrier_eV": 2.19, "work_of_separation_J_per_m2": 0.86, "shortest_distance_across_A": 1.82, "interface_dipole_eV": 0.15}, "standard_errors": {}, "definitions": {"electron_barrier_eV": "The substrate's conduction edge less the Fermi level.", "hole_barrier_eV": "The Fermi level less the substrate's valence edge.", "work_of_separation_J_per_m2": "The energy to part the interface into two relaxed slabs, with the film still strained.", "shortest_distance_across_A": "The shortest distance between an atom of the substrate and one of the film.", "interface_dipole_eV": "How far joining raises the film's levels against the substrate's, from where a common vacuum level puts them."}, "search": ["the learned potential PET-MAD, with D3's dispersion, relaxed 32 placings, and has a work of separation of 0.91 J/m² for this one", "TeO₂ ends, before relaxing and in one cell of its face, in TeO₂, TeO at 0.9 Å, O at 1.2 Å, TeO at 1.7 Å", "Pt₂Ge ends, before relaxing and in one cell of its face, in PtGe, Pt at 0.6 Å, Pt₂Ge at 2.2 Å"], "other_endings": [], "bonding": "shortest distance across 1.82 Å (Ge–O, the film's atom first); contacts within 1.17 times their covalent radii and 0.7 Å of both atoms' shortest: Ge–O 1.6 per nm² at 1.82–1.86 Å, Pt–O 1.6 per nm² at 2.12–2.17 Å, Pt–Te 3.9 per nm² at 2.60–2.94 Å, Ge–Te 0.8 per nm² at 2.76 Å", "structure": {"cell_A": [[4.776, 8.976, 0.0], [-9.552, 8.976, 0.0], [0.0, 0.0, 44.8]], "symbols": "Te O O O Te O O Te O O O Te Te O O O Te O O Te O O O Te Te O O O Te O O Te O O O Te Te O O O Te O O Te O O O Te Te O O O Te O O Te O O O Te Te O O O Te O O Te O O O Te Te O O O Te O O Te O O O Te Te O O O Te O O Te O O O Te Te O O O Te O O Te O O O Te Te O O O Te O O Te O O O Te Te O O O Te O O Te O O O Te Te O O O Te O O Te O O O Te Te O O O Te O O Te O O O Te Te O O O Te O O Te O O O Te Te O O O Te O O Te O O O Te Pt Ge Pt Pt Pt Ge Pt Ge Pt Pt Ge Pt Pt Pt Ge Pt Ge Pt Pt Ge Pt Pt Pt Ge Pt Ge Pt Pt Ge Pt Pt Pt Ge Pt Ge Pt Pt Ge Pt Pt Pt Ge Pt Ge Pt Pt Ge Pt Pt Pt Ge Pt Ge Pt Pt Ge Pt Pt Pt Ge Pt Ge Pt Pt Ge Pt Pt Pt Ge Pt Ge Pt Pt Ge Pt Pt Pt Ge Pt Ge Pt Pt Ge Pt Pt Pt Ge Pt Ge Pt", "substrate_atoms": 180, "positions_from_the_learned_potential_A": [[-4.82, 7.47, 7.34], [-4.05, 14.39, 7.48], [-0.91, 9.21, 7.24], [-0.75, 11.95, 7.74], [-2.1, 10.67, 8.07], [-6.18, 6.71, 8.42], [-8.52, 8.15, 8.83], [-4.61, 13.37, 8.96], [-3.21, 12.1, 9.22], [-3.16, 14.55, 10.11], [-1.66, 10.03, 9.81], [-7.28, 7.32, 10.1], [-0.09, 10.37, 11.25], [-4.12, 16.72, 11.41], [-0.65, 12.16, 11.46], [-5.92, 5.8, 11.97], [-2.28, 13.27, 12.27], [-1.23, 9.48, 12.47], [-3.62, 10.84, 12.89], [-4.67, 16.03, 13.1], [-3.54, 14.54, 13.38], [-7.82, 8.14, 13.91], [-1.73, 12.67, 13.97], [-2.5, 9.93, 14.11], [-0.11, 12.93, 15.3], [-4.12, 10.19, 15.44], [-5.43, 5.74, 15.5], [-5.93, 8.32, 16.03], [-7.05, 6.83, 16.32], [-1.23, 12.02, 16.52], [-3.62, 13.38, 16.94], [-4.67, 9.59, 17.14], [-8.32, 8.11, 17.43], [-3.04, 10.68, 17.95], [-6.51, 6.23, 18.02], [-2.5, 12.47, 18.15], [-4.88, 6.49, 19.35], [-4.12, 12.73, 19.48], [-5.43, 8.29, 19.55], [-1.16, 10.86, 20.07], [-2.28, 9.37, 20.36], [-1.23, 14.57, 20.56], [-3.62, 15.92, 20.98], [-4.67, 12.13, 21.2], [-3.53, 10.65, 21.49], [-3.02, 13.23, 22.02], [-6.46, 8.78, 22.08], [-2.47, 15.04, 22.2], [-0.07, 9.03, 23.3], [-4.09, 15.34, 23.54], [-0.73, 10.8, 23.54], [-1.01, 13.37, 24.16], [-2.33, 11.92, 24.47], [-5.87, 8.39, 24.87], [-3.34, 9.68, 24.98], [-4.67, 14.75, 25.23], [-3.4, 13.36, 25.52], [-3.05, 16.17, 26.15], [-1.62, 11.37, 26.15], [-7.22, 9.15, 26.32], [-4.82, 16.44, 7.34], [0.72, 5.41, 7.48], [-5.68, 9.21, 7.24], [-5.52, 11.95, 7.74], [-6.88, 10.67, 8.07], [3.37, 6.71, 8.42], [1.03, 8.15, 8.83], [0.17, 4.39, 8.96], [1.56, 3.12, 9.22], [1.62, 5.57, 10.11], [-6.44, 10.03, 9.81], [2.27, 7.32, 10.1], [-4.87, 10.37, 11.25], [0.66, 7.74, 11.41], [-5.42, 12.16, 11.46], [-5.92, 14.77, 11.97], [-7.05, 13.27, 12.27], [-6.01, 9.48, 12.47], [-8.4, 10.84, 12.89], [0.11, 7.05, 13.1], [1.23, 5.57, 13.38], [1.73, 8.14, 13.91], [-6.51, 12.67, 13.97], [-7.27, 9.93, 14.11], [-4.88, 12.93, 15.3], [-8.9, 10.19, 15.44], [-5.43, 14.72, 15.5], [3.62, 8.32, 16.03], [2.5, 6.83, 16.32], [-6.01, 12.02, 16.52], [1.16, 4.4, 16.94], [0.11, 0.62, 17.14], [1.23, 8.11, 17.43], [-7.82, 10.68, 17.95], [3.04, 6.23, 18.02], [-7.27, 12.47, 18.15], [-4.88, 15.47, 19.35], [0.66, 3.76, 19.48], [4.12, 8.29, 19.55], [-5.93, 10.86, 20.07], [-7.05, 9.37, 20.36], [-6.01, 14.57, 20.56], [1.16, 6.94, 20.98], [0.12, 3.17, 21.21], [-8.3, 10.66, 21.48], [1.78, 4.23, 21.96], [3.0, 8.7, 22.05], [2.27, 6.05, 22.23], [-4.81, 9.11, 23.48], [0.61, 6.2, 23.52], [-5.33, 10.93, 23.55], [-5.89, 13.47, 24.26], [-7.06, 11.91, 24.42], [3.72, 8.13, 24.67], [-8.27, 9.73, 24.76], [0.14, 5.58, 25.3], [1.24, 4.08, 25.62], [1.79, 6.69, 25.87], [-6.46, 11.14, 26.05], [2.08, 8.55, 26.26], [-0.04, 7.47, 7.34], [-4.05, 5.41, 7.48], [3.87, 9.21, 7.24], [-0.75, 2.97, 7.74], [2.68, 10.67, 8.07], [-1.4, 6.71, 8.42], [-3.74, 8.15, 8.83], [-4.61, 4.39, 8.96], [-3.21, 3.12, 9.22], [-3.16, 5.57, 10.11], [3.11, 10.03, 9.81], [-2.5, 7.32, 10.1], [-0.09, 1.4, 11.25], [-4.12, 7.74, 11.41], [-0.65, 3.18, 11.46], [-1.15, 5.8, 11.97], [-2.28, 4.29, 12.27], [3.54, 9.48, 12.47], [1.16, 10.84, 12.89], [-4.67, 7.05, 13.1], [-3.54, 5.57, 13.38], [-3.04, 8.14, 13.91], [-1.73, 3.69, 13.97], [2.28, 9.93, 14.11], [-0.11, 3.95, 15.3], [0.66, 10.19, 15.44], [-0.66, 5.74, 15.5], [-1.16, 8.32, 16.03], [-2.28, 6.83, 16.32], [-1.23, 3.05, 16.52], [-3.62, 4.4, 16.94], [0.11, 9.59, 17.14], [-3.54, 8.11, 17.43], [1.73, 10.68, 17.95], [-1.73, 6.23, 18.02], [-2.5, 3.5, 18.15], [-0.11, 6.49, 19.35], [0.66, 12.73, 19.48], [-0.66, 8.29, 19.55], [-1.16, 1.88, 20.07], [2.5, 9.37, 20.36], [-1.23, 5.59, 20.56], [-3.62, 6.94, 20.98], [0.09, 12.14, 21.2], [1.23, 10.66, 21.51], [-3.07, 4.28, 22.03], [-1.79, 8.72, 22.06], [-2.47, 6.06, 22.21], [4.69, 9.04, 23.36], [-4.0, 6.38, 23.73], [-0.77, 1.86, 23.38], [-1.13, 4.4, 24.07], [-2.3, 2.92, 24.32], [-1.17, 8.11, 24.6], [1.23, 9.49, 24.78], [-4.69, 5.55, 25.31], [-3.38, 4.26, 25.65], [-2.85, 7.17, 26.47], [-1.53, 2.17, 25.88], [-2.03, 8.95, 26.25], [-4.8, 7.38, 37.39], [-0.04, 10.59, 37.56], [-2.3, 9.96, 36.98], [-0.13, 8.62, 35.44], [-4.83, 9.29, 35.43], [-2.73, 7.93, 35.71], [-2.23, 9.98, 34.07], [-6.56, 8.82, 33.8], [-3.69, 7.67, 33.33], [-0.39, 8.54, 32.31], [-3.13, 9.76, 31.82], [-5.51, 9.11, 31.62], [-3.56, 7.77, 29.97], [-1.49, 10.0, 30.02], [-5.97, 6.97, 30.02], [-5.8, 9.04, 28.59], [-3.46, 9.83, 28.42], [0.07, 8.79, 27.86], [-5.76, 10.97, 37.39], [-1.0, 14.18, 37.56], [-3.25, 13.56, 36.98], [-1.09, 12.21, 35.44], [-5.79, 12.88, 35.43], [-3.68, 11.52, 35.71], [-3.19, 13.57, 34.07], [-7.51, 12.41, 33.8], [-4.65, 11.26, 33.33], [-1.37, 12.13, 32.25], [-4.17, 13.26, 31.91], [-6.6, 12.79, 31.66], [-4.52, 11.36, 30.13], [-2.52, 13.75, 30.25], [-6.98, 10.74, 29.96], [-6.64, 12.99, 28.86], [-4.26, 13.31, 28.38], [-2.18, 12.07, 28.12], [2.84, 5.59, 37.39], [-6.73, 8.79, 37.56], [-4.21, 17.15, 36.98], [-6.82, 6.82, 35.44], [2.81, 7.5, 35.43], [-4.64, 15.11, 35.71], [-4.14, 17.16, 34.07], [1.08, 7.02, 33.8], [-5.6, 14.85, 33.33], [-7.02, 6.75, 32.36], [-5.1, 16.96, 31.89], [2.08, 7.19, 31.65], [-5.22, 14.97, 30.33], [-8.08, 8.35, 30.29], [1.04, 5.35, 29.78], [2.28, 7.21, 28.83], [-4.92, 16.7, 28.46], [-2.87, 15.33, 28.08], [1.88, 9.18, 37.39], [-7.68, 12.38, 37.56], [-0.39, 2.78, 36.98], [-7.77, 10.41, 35.44], [1.85, 11.09, 35.43], [3.96, 9.72, 35.71], [-0.32, 2.8, 34.07], [0.13, 10.61, 33.8], [2.99, 9.46, 33.33], [-7.97, 10.38, 32.29], [-1.2, 2.6, 31.84], [1.15, 10.91, 31.68], [3.41, 9.58, 30.22], [0.4, 2.98, 30.06], [0.94, 8.92, 30.18], [1.41, 11.01, 28.75], [-1.22, 2.51, 27.64], [-8.93, 10.0, 28.19], [-3.85, 3.79, 37.39], [0.91, 7.0, 37.56], [-1.34, 6.37, 36.98], [0.82, 5.03, 35.44], [-3.88, 5.7, 35.43], [-1.77, 4.34, 35.71], [-1.28, 6.39, 34.07], [-0.83, 14.2, 33.8], [-2.74, 4.08, 33.33], [0.41, 4.97, 32.15], [-2.17, 6.24, 31.79], [-4.57, 5.5, 31.64], [-2.51, 4.16, 30.34], [-0.85, 7.05, 29.85], [-0.32, 12.33, 29.97], [-4.93, 5.29, 28.47], [-2.72, 6.28, 28.11], [-0.85, 4.79, 28.23]], "relaxed_positions_A": [[-4.82, 7.47, 7.34], [-4.05, 14.39, 7.48], [-0.91, 9.21, 7.24], [-0.75, 11.95, 7.74], [-2.1, 10.67, 8.07], [-6.18, 6.71, 8.42], [-8.52, 8.15, 8.83], [-4.61, 13.37, 8.96], [-3.21, 12.1, 9.22], [-3.16, 14.55, 10.11], [-1.66, 10.03, 9.81], [-7.28, 7.32, 10.1], [-0.09, 10.37, 11.25], [-4.12, 16.72, 11.41], [-0.65, 12.16, 11.46], [-5.92, 5.8, 11.97], [-2.28, 13.27, 12.27], [-1.23, 9.48, 12.47], [-3.62, 10.84, 12.89], [-4.67, 16.03, 13.1], [-3.54, 14.54, 13.38], [-7.82, 8.14, 13.91], [-1.73, 12.67, 13.97], [-2.5, 9.93, 14.11], [-0.11, 12.93, 15.3], [-4.12, 10.19, 15.44], [-5.43, 5.74, 15.5], [-5.93, 8.32, 16.03], [-7.05, 6.83, 16.32], [-1.23, 12.02, 16.52], [-3.62, 13.38, 16.94], [-4.67, 9.59, 17.14], [-8.32, 8.11, 17.43], [-3.04, 10.68, 17.95], [-6.51, 6.23, 18.02], [-2.5, 12.47, 18.15], [-4.88, 6.49, 19.35], [-4.12, 12.73, 19.48], [-5.43, 8.29, 19.55], [-1.16, 10.86, 20.07], [-2.28, 9.37, 20.36], [-1.23, 14.57, 20.56], [-3.62, 15.92, 20.98], [-4.67, 12.12, 21.19], [-3.52, 10.65, 21.47], [-3.03, 13.24, 22.03], [-6.47, 8.78, 22.06], [-2.46, 15.04, 22.18], [-0.09, 9.04, 23.29], [-4.05, 15.35, 23.56], [-0.72, 10.79, 23.56], [-1.0, 13.37, 24.16], [-2.31, 11.95, 24.47], [-5.85, 8.4, 24.88], [-3.34, 9.61, 24.93], [-4.63, 14.76, 25.24], [-3.36, 13.37, 25.53], [-3.0, 16.16, 26.19], [-1.62, 11.36, 26.13], [-7.21, 9.15, 26.28], [-4.82, 16.44, 7.34], [0.72, 5.41, 7.48], [-5.68, 9.21, 7.24], [-5.52, 11.95, 7.74], [-6.88, 10.67, 8.07], [3.37, 6.71, 8.42], [1.03, 8.15, 8.83], [0.17, 4.39, 8.96], [1.56, 3.12, 9.22], [1.62, 5.57, 10.11], [-6.44, 10.03, 9.81], [2.27, 7.32, 10.1], [-4.87, 10.37, 11.25], [0.66, 7.74, 11.41], [-5.42, 12.16, 11.46], [-5.92, 14.77, 11.97], [-7.05, 13.27, 12.27], [-6.01, 9.48, 12.47], [-8.4, 10.84, 12.89], [0.11, 7.05, 13.1], [1.23, 5.57, 13.38], [1.73, 8.14, 13.91], [-6.51, 12.67, 13.97], [-7.27, 9.93, 14.11], [-4.88, 12.93, 15.3], [-8.9, 10.19, 15.44], [-5.43, 14.72, 15.5], [3.62, 8.32, 16.03], [2.5, 6.83, 16.32], [-6.01, 12.02, 16.52], [1.16, 4.4, 16.94], [0.11, 0.62, 17.14], [1.23, 8.11, 17.43], [-7.82, 10.68, 17.95], [3.04, 6.23, 18.02], [-7.27, 12.47, 18.15], [-4.88, 15.47, 19.35], [0.66, 3.76, 19.48], [4.12, 8.29, 19.55], [-5.93, 10.86, 20.07], [-7.05, 9.37, 20.36], [-6.01, 14.57, 20.56], [1.16, 6.94, 20.98], [0.13, 3.16, 21.2], [-8.3, 10.65, 21.47], [1.78, 4.24, 21.96], [2.99, 8.71, 22.05], [2.27, 6.04, 22.21], [-4.78, 9.1, 23.49], [0.59, 6.19, 23.48], [-5.29, 10.92, 23.55], [-5.85, 13.46, 24.28], [-7.02, 11.92, 24.4], [3.73, 8.12, 24.68], [-8.23, 9.69, 24.72], [0.14, 5.56, 25.22], [1.25, 4.07, 25.55], [1.78, 6.67, 25.8], [-6.46, 11.12, 26.03], [2.04, 8.49, 26.25], [-0.04, 7.47, 7.34], [-4.05, 5.41, 7.48], [3.87, 9.21, 7.24], [-0.75, 2.97, 7.74], [2.68, 10.67, 8.07], [-1.4, 6.71, 8.42], [-3.74, 8.15, 8.83], [-4.61, 4.39, 8.96], [-3.21, 3.12, 9.22], [-3.16, 5.57, 10.11], [3.11, 10.03, 9.81], [-2.5, 7.32, 10.1], [-0.09, 1.4, 11.25], [-4.12, 7.74, 11.41], [-0.65, 3.18, 11.46], [-1.15, 5.8, 11.97], [-2.28, 4.29, 12.27], [3.54, 9.48, 12.47], [1.16, 10.84, 12.89], [-4.67, 7.05, 13.1], [-3.54, 5.57, 13.38], [-3.04, 8.14, 13.91], [-1.73, 3.69, 13.97], [2.28, 9.93, 14.11], [-0.11, 3.95, 15.3], [0.66, 10.19, 15.44], [-0.66, 5.74, 15.5], [-1.16, 8.32, 16.03], [-2.28, 6.83, 16.32], [-1.23, 3.05, 16.52], [-3.62, 4.4, 16.94], [0.11, 9.59, 17.14], [-3.54, 8.11, 17.43], [1.73, 10.68, 17.95], [-1.73, 6.23, 18.02], [-2.5, 3.5, 18.15], [-0.11, 6.49, 19.35], [0.66, 12.73, 19.48], [-0.66, 8.29, 19.55], [-1.16, 1.88, 20.07], [2.5, 9.37, 20.36], [-1.23, 5.59, 20.56], [-3.62, 6.94, 20.98], [0.09, 12.14, 21.19], [1.22, 10.66, 21.51], [-3.08, 4.27, 22.03], [-1.79, 8.73, 22.06], [-2.47, 6.05, 22.19], [4.7, 9.02, 23.36], [-3.99, 6.38, 23.75], [-0.76, 1.83, 23.43], [-1.12, 4.35, 24.06], [-2.28, 2.88, 24.34], [-1.14, 8.11, 24.61], [1.25, 9.45, 24.78], [-4.66, 5.54, 25.3], [-3.37, 4.24, 25.63], [-2.79, 7.11, 26.49], [-1.54, 2.15, 25.93], [-2.04, 8.92, 26.23], [-4.81, 7.42, 37.44], [-0.05, 10.62, 37.61], [-2.31, 10.0, 37.03], [-0.14, 8.66, 35.49], [-4.84, 9.33, 35.47], [-2.74, 7.96, 35.76], [-2.24, 10.02, 34.12], [-6.57, 8.85, 33.85], [-3.7, 7.71, 33.37], [-0.46, 8.59, 32.3], [-3.1, 9.69, 31.88], [-5.51, 9.14, 31.66], [-3.56, 7.8, 29.95], [-1.54, 9.99, 30.02], [-5.99, 7.0, 30.12], [-5.83, 9.0, 28.58], [-3.51, 9.87, 28.37], [0.02, 8.68, 27.86], [-5.77, 11.01, 37.44], [-1.01, 14.21, 37.61], [-3.26, 13.59, 37.03], [-1.09, 12.25, 35.49], [-5.8, 12.92, 35.47], [-3.69, 11.56, 35.76], [-3.2, 13.61, 34.12], [-7.52, 12.45, 33.85], [-4.66, 11.3, 33.37], [-1.33, 12.19, 32.35], [-4.15, 13.32, 31.95], [-6.57, 12.81, 31.73], [-4.38, 11.34, 30.22], [-2.46, 13.76, 30.29], [-6.88, 10.71, 30.08], [-6.49, 12.93, 28.95], [-4.13, 13.33, 28.42], [-2.06, 12.06, 28.13], [2.83, 5.62, 37.44], [-6.74, 8.83, 37.61], [-4.22, 17.18, 37.03], [-6.83, 6.86, 35.49], [2.8, 7.53, 35.47], [-4.65, 15.15, 35.76], [-4.15, 17.2, 34.12], [1.08, 7.06, 33.85], [-5.61, 14.89, 33.37], [-7.05, 6.79, 32.43], [-5.1, 16.98, 31.94], [2.07, 7.3, 31.73], [-5.24, 15.0, 30.34], [-8.11, 8.4, 30.36], [1.08, 5.3, 29.62], [2.26, 7.29, 28.92], [-4.95, 16.78, 28.5], [-2.9, 15.43, 28.17], [1.87, 9.21, 37.44], [-7.69, 12.42, 37.61], [-0.4, 2.82, 37.03], [-7.78, 10.45, 35.49], [1.84, 11.12, 35.47], [3.95, 9.76, 35.76], [-0.33, 2.84, 34.12], [0.12, 10.65, 33.85], [2.99, 9.5, 33.37], [-8.0, 10.4, 32.39], [-1.19, 2.77, 31.83], [1.18, 10.94, 31.76], [3.4, 9.66, 30.34], [0.5, 2.95, 30.07], [0.9, 8.97, 30.23], [1.3, 10.93, 28.69], [-1.27, 2.38, 27.72], [-8.86, 10.0, 28.19], [-3.86, 3.83, 37.44], [0.9, 7.03, 37.61], [-1.35, 6.41, 37.03], [0.82, 5.07, 35.49], [-3.89, 5.74, 35.47], [-1.78, 4.37, 35.76], [-1.29, 6.43, 34.12], [-0.84, 14.24, 33.85], [-2.75, 4.12, 33.37], [0.42, 5.06, 32.02], [-2.12, 6.17, 31.83], [-4.55, 5.59, 31.72], [-2.71, 4.12, 30.22], [-0.83, 6.98, 29.89], [-0.37, 12.3, 30.05], [-4.9, 5.36, 28.61], [-2.68, 6.32, 28.17], [-0.91, 4.67, 28.32]], "largest_force_eV_per_A": 0.025}, "notes_on_the_results": {"known_limit": "The crystals have begun to react or mix, which the values include, where atoms have lost at least half of their shortest bonds to their own crystal and are bonded to the other: 1 O of TeO₂ (from Te to Ge). Against measurements of liquid metals on crystals with a gap, this method's works of separation did worse than predicting no change. They are those of ideal, clean faces, and can be many times the measured ones, above all on diamond, SiC and nitrides.", "warnings": ["The interface has rearranged, moving an atom of Pt in Pt₂Ge by 1.5 Å. The work includes that, and another search could end elsewhere."]}, "run_times": ["structure search with the learned potential PET-MAD and D3 (270 atoms): 749 s on 16 vCPUs (AMD EPYC).", "r²SCAN+rVV10 potentials and edges of a bulk crystal in our DFT code (12 atoms): 5 s on 16 vCPUs (AMD EPYC).", "HSE06 band edges of a bulk crystal in our DFT code (12 atoms): 10 s on 16 vCPUs (AMD EPYC).", "r²SCAN+rVV10 relaxation of a slab in our DFT code, 3 runs (90 to 270 atoms): 121 to 2,065 s each on 16 vCPUs (AMD EPYC).", "r²SCAN+rVV10 single point of a slab in our DFT code (270 atoms): 525 s on 60 vCPUs (AMD EPYC).", "r²SCAN+rVV10 single point of a slab in our DFT code, 2 runs (90 to 180 atoms): 193 to 431 s each on 16 vCPUs (AMD EPYC, Intel Xeon)."]}